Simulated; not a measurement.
{"formula": "SiAsTe3", "space_group": "R-3", "property": "a calculation that gave no result", "of": {"calculation": "the dielectric response"}, "method": {"name": "the dielectric response, for the crystal as relaxed in r²SCAN+rVV10", "program": "dft"}, "notes": ["The remaining notes are on the crystal's structure and ground state.", "Without spin–orbit coupling, a narrow gap in r²SCAN+rVV10 of a compound of Sb, Te, Hg or Tl can be too wide as well as too narrow.", "With spin–orbit coupling a gap in r²SCAN+rVV10 is usually too narrow, so it needn't be nearer the real one than the gap without."], "structure": {"cell": {"a": 6.964, "c": 21.239}, "sites": [["Si", "6c", 0, 0, 0.0537], ["As", "6c", 0, 0, 0.3317], ["Te", "18f", 0.0026, 0.3488, 0.9128]], "relaxed_in": "r²SCAN+rVV10", "starting_structure": "a guess, made by putting other elements into another crystal's structure, and relaxing or resizing it with learned potentials"}, "ground_state": {"method": "r²SCAN+rVV10", "program": "dft", "energy_above_hull_meV_per_atom": 2, "magnetic_order": "none"}, "notes_on_the_results": {"notes": ["It was stopped before it finished."]}, "run_times": {"this_calculation": ["r²SCAN DFPT permittivity and Born charges with their ground state (10 atoms, 98 k-points, 128-point k-mesh for the field's response in a reduced basis): 3.4 min on 16 vCPUs (AMD EPYC).", "r²SCAN+rVV10 finite-difference Γ-point phonons with their ground state (10 atoms, 98 k-points): 5.5 min on 16 vCPUs (Intel Xeon).", "r²SCAN DFPT permittivity and Born charges with their ground state, stopped by an error (10 atoms, 7×7×7 k-mesh): 89 min on 16 vCPUs (Intel Xeon).", "Together these used 26 vCPU-hours."]}}